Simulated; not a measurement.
{"material": "amorphous Sb₂₃Si₆Se₇₁", "family": "chalcogenide glasses", "design": {"Ge": 0, "As": 0, "Sb": 23, "Si": 6, "Ga": 0, "chalcogens": {"Se": 100}}, "nominal_atomic_percent": {"Sb": 23, "Si": 6, "Se": 71.0}, "method": "One small cell of this glass. Two learned potentials were used, both NEPs fitted to r²SCAN-D3. The second is the first, fitted further with 1,739 structures of Sb with S, Se or Te. The second quenched this cell from the melt, at the density of its own larger glasses. The first's quench, which is also among the runs, only gave the glass's own record its density. r²SCAN-D3 in the DFT code relaxed the atoms without spin, with the volume held, and HSE06 was run on the result. A gap lies between a cell's highest filled and lowest empty levels at Γ. The gap without tail states leaves about four orbitals per hundred atoms out of each band. The formation energy is from the elements' crystals, with no correction. The quench is many orders of magnitude faster than any real melt's, and the glass has no hydrogen or pores, so a deposited film may be denser or lighter. This composition may crystallise or unmix when it is really melted. The potentials' structures are approximate, which can leave the gaps a little too narrow, and the second's haven't been compared with measurements. No glass with Sb and without Ge was compared with measurements.", "check_against_measurements": "None of these values has been checked against measurements.", "atoms_in_the_cell": {"Sb": 18, "Se": 55, "Si": 4}, "shows_crystalline_order": false, "formation_energy_ev_per_atom": -0.163, "r2scan_gap_ev": null, "r2scan_gap_without_tail_states_ev": 1.721, "hse06_gap_ev": null, "hse06_gap_without_tail_states_ev": 2.23, "relaxation": {"converged": true, "largest_force_left_ev_per_angstrom": 0.048}, "structure_from_the_learned_potential": {"cubic_cell_side_angstrom": 13.361, "positions_angstrom": {"Sb": [[12.527, 8.177, 12.333], [9.247, 6.634, 5.296], [2.932, 0.771, 9.193], [1.024, 6.375, 2.004], [1.979, 6.024, 11.304], [5.473, 5.285, 6.943], [12.351, 0.173, 9.718], [8.395, 2.565, 7.908], [2.093, 11.059, 13.244], [4.63, 11.566, 5.645], [2.192, 0.615, 3.0], [0.242, 4.723, 7.574], [6.484, 11.91, 9.198], [11.887, 11.653, 2.98], [5.643, 12.36, 12.727], [0.122, 1.302, 13.127], [9.785, 10.611, 7.108], [8.808, 9.475, 2.417]], "Se": [[10.4, 10.986, 0.992], [10.946, 0.119, 6.005], [2.43, 1.912, 6.874], [2.576, 0.343, 0.317], [9.836, 12.97, 4.022], [5.676, 4.103, 1.643], [9.585, 0.466, 12.491], [2.377, 7.527, 3.937], [7.361, 3.799, 5.898], [10.513, 1.814, 10.808], [5.361, 0.039, 7.356], [6.247, 0.622, 10.78], [7.187, 11.063, 5.157], [9.045, 4.989, 3.254], [4.908, 3.293, 8.651], [4.51, 6.568, 10.301], [12.873, 8.799, 7.319], [10.633, 2.399, 6.514], [0.107, 8.802, 1.32], [7.26, 4.259, 11.381], [9.7, 4.671, 8.749], [10.563, 8.618, 4.14], [12.813, 12.359, 12.008], [8.144, 8.703, 7.962], [1.927, 3.511, 1.826], [5.614, 1.755, 1.547], [0.752, 2.062, 10.105], [6.729, 7.49, 0.216], [4.588, 9.391, 7.13], [2.178, 11.276, 3.278], [3.805, 11.221, 11.275], [0.671, 0.637, 6.021], [7.958, 5.856, 9.776], [6.67, 8.727, 11.571], [10.754, 3.602, 0.493], [3.645, 3.264, 11.947], [12.853, 5.62, 12.588], [12.702, 0.73, 2.276], [3.171, 6.577, 0.329], [1.37, 8.551, 10.996], [9.107, 1.95, 0.899], [11.9, 6.719, 7.829], [1.734, 11.799, 8.749], [6.782, 7.439, 4.72], [7.714, 10.735, 12.149], [11.217, 4.315, 2.691], [11.662, 10.086, 8.885], [1.252, 11.733, 6.447], [9.0, 7.495, 0.676], [8.942, 12.52, 8.656], [3.843, 10.533, 1.759], [4.853, 0.964, 3.572], [0.258, 4.646, 4.984], [2.318, 6.304, 7.517], [4.048, 4.43, 4.917]], "Si": [[2.246, 5.725, 5.305], [6.679, 9.131, 6.266], [3.637, 4.325, 0.622], [5.115, 4.436, 10.611]]}}, "structure_relaxed_by_dft": {"cubic_cell_side_angstrom": 13.361, "positions_angstrom": {"Sb": [[12.379, 8.421, 12.083], [9.092, 6.536, 5.335], [2.953, 0.884, 9.445], [0.633, 6.421, 1.635], [1.947, 6.281, 11.081], [5.384, 5.273, 6.797], [12.405, 0.212, 9.683], [8.32, 2.54, 7.824], [2.358, 10.954, 0.112], [4.68, 11.82, 5.728], [2.391, 0.654, 2.918], [13.31, 4.811, 7.611], [6.698, 11.739, 9.452], [11.698, 11.647, 3.193], [5.988, 12.2, 12.978], [13.258, 1.011, 13.228], [9.653, 10.656, 6.998], [8.621, 9.23, 2.419]], "Se": [[10.208, 11.011, 1.219], [11.085, 0.107, 6.12], [2.778, 1.922, 7.041], [2.637, 0.276, 0.312], [9.791, 13.105, 4.162], [5.631, 4.325, 1.584], [10.35, 0.541, 12.817], [1.797, 7.385, 3.854], [7.272, 3.788, 5.736], [10.488, 1.748, 10.779], [5.455, 13.267, 7.727], [6.617, 0.436, 11.056], [7.115, 11.043, 5.009], [9.473, 4.415, 3.798], [5.266, 3.371, 8.706], [4.57, 6.788, 10.173], [12.842, 8.808, 7.0], [10.738, 2.34, 6.704], [13.159, 8.856, 1.169], [7.299, 4.616, 11.571], [9.77, 4.449, 8.842], [10.451, 8.383, 4.051], [12.93, 12.147, 11.86], [7.987, 8.739, 7.774], [1.863, 3.521, 1.69], [5.854, 1.964, 1.464], [0.712, 2.097, 10.243], [6.457, 7.577, 0.315], [4.4, 9.433, 6.777], [2.052, 11.336, 3.318], [4.204, 10.884, 11.657], [0.874, 0.804, 6.24], [8.261, 5.951, 9.886], [6.787, 8.613, 11.584], [10.465, 4.078, 0.287], [3.745, 3.417, 11.853], [12.696, 5.888, 12.163], [12.708, 0.559, 2.372], [2.993, 6.671, 0.213], [1.321, 8.771, 10.808], [9.128, 2.196, 0.671], [11.599, 6.826, 7.421], [1.693, 11.96, 8.973], [6.602, 7.342, 4.553], [7.958, 10.524, 12.261], [11.396, 4.496, 2.428], [11.668, 10.075, 8.576], [1.558, 11.927, 6.616], [8.667, 7.109, 0.941], [9.084, 12.423, 8.804], [3.877, 10.413, 2.147], [5.047, 0.842, 3.352], [0.191, 4.16, 5.089], [2.054, 6.306, 7.365], [3.925, 4.356, 4.856]], "Si": [[2.012, 5.56, 5.174], [6.531, 9.097, 6.024], [3.565, 4.396, 0.569], [5.22, 4.685, 10.591]]}}, "notes_on_the_results": {"why_null": "Values of r2scan_gap_ev and hse06_gap_ev that aren't known to be sound are left out."}, "run_times": ["the first learned potential's quench at 0.5 K/ps in LAMMPS, 4 melts to a run, 4 runs (400 atoms): 6,261 to 7,313 s each on 4 vCPUs (AMD EPYC).", "the second learned potential's quench at 0.5 K/ps in LAMMPS, 16 melts to a run: 4,612 s on 16 vCPUs (Intel Xeon).", "the second learned potential's quench of small cells in LAMMPS, 6 cells to a run: 125 s on 8 vCPUs (AMD EPYC).", "r²SCAN-D3 relaxation of the atoms in the DFT code, 6 cells to a run: 480 s on 16 vCPUs (Intel Xeon).", "HSE06 single point, 6 cells to a run: 160 s on 16 vCPUs (Intel Xeon).", "r²SCAN-D3 single point, 6 cells to a run: 150 s on 16 vCPUs (Intel Xeon)."]}